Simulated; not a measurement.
{"material": "I-43d Cu₁₅Si₄(110) on Ia-3 Sc₂O₃(110)", "family": "metals on semiconductors and insulators", "design": {"substrate": "Sc2O3", "film": "Cu15Si4", "fit": 1}, "method": "One abrupt interface between two stoichiometric slabs in vacuum, at 0 K, with the film strained to the substrate. Indices are on the axes of each space group's standard setting. Each crystal was relaxed beforehand in r²SCAN+rVV10 in VASP. The learned potential PET-MAD ranked its faces and endings, and with D3 chose the arrangement, and but for magnetic metals and some other magnets set the film's thinning and inner displacements and each slab's far face, which DFT holds as they are. r²SCAN+rVV10 in our DFT code (PAW, 480 eV, dipole correction) relaxed up to 6 Å on each side of the interface, and the same atoms of each slab alone, for up to three pairs of endings. The values are those of the pair with the highest work of separation less the cost of its two cuts, which is the potential's less what the bare slabs gain in DFT. Band edges are those of the unstrained bulk crystals in HSE06, plus any spin–orbit shift from r²SCAN in VASP, lined up by the atoms' potentials in each slab's middle, and followed to the interface along any field there.", "check_against_measurements": {"summary": "The barriers were compared with published measurements on 249 pairs, whatever face was measured and with a pair's two barriers related by its measured gap, and were 0.45 eV off for electrons and 0.53 for holes (root mean square), with the largest misses on wide gaps. Their differences between two substrates under one metal beat predicting none, though for electrons only narrowly without the gaps of over 5 eV, but those between two metals on one substrate didn't: they were 0.44 eV off against 0.38, though 70% of those measured at 0.2 eV or more had the right sign. The works were compared with those of 62 pairs, mostly from liquid drops on ceramics or glass and then raised by 28% (the median by which the solid metals' calculated surface energies exceed their liquids' measured surface tensions), and were 0.76 J/m² too high on average, most of all on nitrides, SiC and diamond, and their differences were worse than predicting none (1.04 against 0.54 J/m²). The dipole is unchecked. Where two metals' barriers were calculated to differ by 0.65 eV or more, the measured difference was typically a third of that, so a ranking of metals is the calculation's, and may not hold in real contacts. The 25 electron barriers that were calculated at 0.6 eV or less, with 1.5 eV or more for holes, were 0.5 eV too low on average. About a fifth of the library was added after this comparison: most of its magnets, ordered alloys and semimetals, every crystal of over 24 atoms, and those with Pr, Nd or a noble gas. Eleven electron barriers with those metals, seven of them Cr's, were then 0.77 eV off, or 0.43 without Cr on BN, which was 2.2 eV too low. Three more were stopped unfinished.", "properties": {"electron barrier": {"bar": "missed, with an error in a change of substrate of 0.63 eV, against a bar of 0.40 and 1.31 for predicting no change", "least_change_taken_as_resolved": "0.65 eV"}, "hole barrier": {"bar": "missed, with an error in a change of substrate of 0.80 eV, against a bar of 0.40 and 1.71 for predicting no change", "least_change_taken_as_resolved": "0.8 eV"}}, "failed": {"a barrier's change between two metals on one substrate": "an error of 0.44 eV, against a bar of 0.40 and 0.38 for predicting no change", "work of separation": "an error in a change of 1.04 J/m², against a bar of 0.45 and 0.54 for predicting no change"}}, "known_limit": "Against measurements of liquid metals on crystals with a gap, this method's works of separation did worse than predicting no change. They are those of ideal, clean faces, and can be many times the measured ones, above all on diamond, SiC and nitrides.", "warnings": ["Only those faces of Sc₂O₃ that have small cells were tried, so it may have one of lower energy.", "Only those faces of Cu₁₅Si₄ that have small cells were tried, so it may have one of lower energy.", "Nothing tests how far the two crystals would react in time, or whether this interface could be grown. Other faces, endings or oxygen contents can give very different values."], "substrate": {"formula": "Sc2O3", "space_group": "Ia-3", "lattice_lengths_A": [9.841, 9.841, 9.841], "face": "(110)", "cells_in_the_ending": 1, "outer_planes_before_relaxing": "ScO₃, Sc₃O₂ at 0.4 Å, O at 0.6 Å, Sc₃O₃ at 2.0 Å", "on_the_relaxed_bare_face": "each element's outermost atom lies at a depth of 0.0 Å for O and 0.3 Å for Sc", "hse06_gap_eV": 5.69, "r2scan_rvv10_gap_without_spin_orbit_coupling_eV": 4.42, "spin_orbit_coupling_included": false, "bare_ionisation_energy_eV": 6.65, "bare_electron_affinity_eV": 0.97}, "film": {"formula": "Cu15Si4", "space_group": "I-43d", "lattice_lengths_A": [9.591, 9.591, 9.591], "face": "(110)", "cells_in_the_ending": 1, "outer_planes_before_relaxing": "Cu₃, Cu₂Si at 0.5 Å, Si₂ at 1.0 Å, Cu₂Si at 1.5 Å", "on_the_relaxed_bare_face": "each element's outermost atom lies at a depth of 0.0 Å for Cu and 0.2 Å for Si", "note": "The lattice lengths are the unstrained crystal's, and the bare levels the strained film's.", "bare_work_function_eV": 4.66}, "fit": "1 cell of Cu₁₅Si₄(110) on 1 of Sc₂O₃(110), with [1-11] along [1-1-1], in 68.5 Å² and 196 atoms; the film is strained by +2.6% and +2.6% in the plane and −1.8% along its normal", "values": {"electron_barrier_eV": 1.89, "hole_barrier_eV": 3.79, "work_of_separation_J_per_m2": 1.56, "shortest_distance_across_A": 1.7, "interface_dipole_eV": 1.8}, "standard_errors": {"electron_barrier_eV": 0.01, "hole_barrier_eV": 0.01, "interface_dipole_eV": 0.04, "shortest_distance_across_A": 0.14}, "definitions": {"electron_barrier_eV": "The substrate's conduction edge less the Fermi level.", "hole_barrier_eV": "The Fermi level less the substrate's valence edge.", "work_of_separation_J_per_m2": "The energy to part the interface into two relaxed slabs, with the film still strained.", "shortest_distance_across_A": "The shortest distance between an atom of the substrate and one of the film.", "interface_dipole_eV": "How far joining raises the film's levels against the substrate's, from where a common vacuum level puts them.", "standard_errors": "Rough allowances for tied endings, a field in a slab, charge in r²SCAN's bands or a semimetal's gap on the k-mesh. They aren't statistical, and leave out the method's own error."}, "search": ["the learned potential PET-MAD, with D3's dispersion, relaxed 120 placings of 6 pairs of endings, and has a work of separation of 1.84 J/m² for this one", "Sc₂O₃ ends, before relaxing and in one cell of its face, in ScO₃, Sc₃O₂ at 0.4 Å, O at 0.6 Å, Sc₃O₃ at 2.0 Å", "Cu₁₅Si₄ ends, before relaxing and in one cell of its face, in Cu₃, Cu₂Si at 0.5 Å, Si₂ at 1.0 Å, Cu₂Si at 1.5 Å"], "other_endings": ["in the same DFT with Sc₂O₃ ending in Sc₃O₃, ScO₃ at 0.4 Å, ScO₃ at 1.8 Å, Sc₃O₂ at 2.1 Å and Cu₁₅Si₄ ending in Cu₂, Cu₂ at 0.4 Å, Cu at 0.7 Å, Cu₃ at 1.1 Å, which ranks 0.00 J/m² behind: electron barrier 1.91 eV, hole barrier 3.77 eV, dipole +1.72 eV and work of separation 1.56 J/m², with a bare ionisation energy of 6.50 eV for Sc₂O₃, a bare work function of 4.45 eV for Cu₁₅Si₄ and Cu–O nearest across (its joined cell's furthest atom, of Cu, moved 0.53 Å)", "in the same DFT with Cu₁₅Si₄ ending in Cu₂, Cu₂ at 0.4 Å, Cu at 0.7 Å, Cu₃ at 1.1 Å, which ranks 0.10 J/m² behind: electron barrier 1.71 eV, hole barrier 3.98 eV, dipole +1.78 eV and work of separation 1.47 J/m², with a bare work function of 4.45 eV for Cu₁₅Si₄ and Cu–O nearest across (its joined cell's furthest atom, of Cu, moved 0.60 Å)", "another pair of endings ties with the first, in this ranking or in the potential's alone, so its values could have come first"], "bonding": "shortest distance across 1.70 Å (Si–O, the film's atom first); contacts within 1.17 times their covalent radii and 0.7 Å of both atoms' shortest: Si–O 1.5 per nm² at 1.70 Å, Cu–O 5.8 per nm² at 1.98–2.19 Å, Cu–Sc 7.3 per nm² at 2.80–3.47 Å, Si–Sc 2.9 per nm² at 2.81–3.18 Å", "structure": {"cell_A": [[8.523, 0.0, 0.0], [-2.841, 8.035, 0.0], [0.0, 0.0, 48.0]], "symbols": "Sc O O O Sc Sc O O O Sc O Sc O O Sc Sc O Sc O O Sc O O O Sc Sc O O O Sc O Sc O O Sc Sc O Sc O O Sc O O O Sc Sc O O O Sc O Sc O O Sc Sc O Sc O O Sc O O O Sc Sc O O O Sc O Sc O O Sc Sc O Sc O O Sc O O O Sc Sc O O O Sc O Sc O O Sc Sc O Sc O O Sc O O O Sc Sc O O O Sc O Sc O O Sc Sc O Sc O O Cu Cu Cu Cu Cu Cu Cu Cu Si Cu Cu Si Si Cu Cu Si Cu Cu Cu Cu Cu Cu Cu Cu Cu Cu Cu Si Cu Cu Si Si Cu Cu Si Cu Cu Cu Cu Cu Cu Cu Cu Cu Cu Cu Si Cu Cu Si Si Cu Cu Si Cu Cu Cu Cu Cu Cu Cu Cu Cu Cu Cu Si Cu Cu Si Si Cu Cu Si Cu Cu Cu", "substrate_atoms": 120, "positions_from_the_learned_potential_A": [[4.63, 2.94, 7.44], [0.31, 6.83, 7.31], [0.88, 1.27, 7.32], [5.25, 0.99, 7.4], [7.33, 1.28, 7.62], [1.64, 5.37, 7.6], [4.83, 7.36, 7.68], [6.53, 3.29, 7.63], [3.57, 4.7, 7.48], [-1.62, 7.32, 7.76], [0.82, 4.05, 8.8], [4.08, 0.16, 8.82], [3.53, 2.27, 8.96], [6.37, 5.71, 9.11], [1.43, 2.04, 9.12], [4.32, 6.02, 9.06], [2.2, 6.37, 9.22], [-1.22, 3.91, 9.42], [-0.64, 1.82, 9.49], [2.02, 0.05, 9.48], [1.65, 4.88, 10.69], [4.86, 7.3, 10.74], [4.85, 0.72, 10.72], [3.78, 4.79, 10.81], [4.06, 2.74, 10.93], [-1.64, 6.75, 10.91], [6.09, 3.16, 10.99], [1.9, 2.85, 11.07], [-0.4, 5.02, 11.07], [6.89, 1.13, 11.16], [-0.67, 7.93, 12.3], [4.06, 6.17, 12.38], [1.9, 5.99, 12.38], [-0.41, 2.16, 12.55], [-1.42, 4.02, 12.62], [4.26, 0.0, 12.62], [6.09, 5.88, 12.7], [1.62, 1.87, 12.87], [3.78, 2.05, 12.87], [6.35, 0.1, 12.95], [-1.22, 6.89, 14.12], [6.09, 3.02, 14.2], [3.78, 5.22, 14.21], [-0.41, 4.89, 14.27], [1.62, 5.31, 14.36], [7.31, 1.29, 14.36], [1.9, 3.25, 14.45], [0.82, 7.31, 14.52], [0.82, 0.73, 14.53], [4.06, 3.16, 14.61], [3.66, 8.03, 15.78], [6.9, 4.16, 15.85], [-2.17, 6.26, 15.85], [3.51, 1.68, 16.03], [4.26, 6.03, 16.1], [1.42, 2.01, 16.1], [-0.67, 2.34, 16.18], [1.62, 7.89, 16.35], [2.17, 5.8, 16.35], [4.86, 4.02, 16.43], [7.31, 0.86, 17.59], [2.02, 3.29, 17.68], [-0.82, 4.74, 17.68], [0.94, 0.77, 17.75], [-1.62, 6.74, 17.84], [4.06, 2.73, 17.84], [0.41, 7.17, 17.93], [4.74, 6.84, 18.0], [5.27, 1.0, 18.01], [1.22, 5.17, 18.09], [5.01, 3.92, 19.26], [1.22, 2.15, 19.33], [7.58, 1.97, 19.33], [2.43, 6.17, 19.51], [4.26, 0.0, 19.58], [-1.42, 4.02, 19.58], [3.25, 1.86, 19.66], [4.46, 5.88, 19.83], [-1.9, 6.07, 19.83], [0.67, 4.12, 19.9], [4.46, 2.87, 21.07], [0.41, 7.04, 21.16], [0.94, 1.2, 21.16], [5.27, 0.87, 21.23], [7.31, 1.29, 21.32], [1.62, 5.31, 21.32], [4.74, 7.27, 21.41], [6.5, 3.29, 21.48], [3.66, 4.74, 21.49], [-1.62, 7.17, 21.57], [0.81, 4.02, 22.75], [4.05, 0.14, 22.8], [3.53, 2.23, 22.82], [6.35, 5.7, 23.01], [1.43, 2.0, 23.02], [4.26, 6.03, 23.01], [2.17, 6.36, 23.13], [-1.21, 3.88, 23.26], [7.86, 1.79, 23.29], [-0.83, 8.03, 23.37], [1.63, 4.89, 24.53], [4.83, 7.3, 24.65], [4.85, 0.74, 24.69], [3.75, 4.79, 24.66], [4.08, 2.75, 24.8], [-1.63, 6.75, 24.83], [6.11, 3.15, 24.88], [1.96, 2.83, 24.93], [-0.4, 5.01, 24.98], [6.94, 1.18, 25.02], [-0.66, 8.02, 26.12], [4.03, 6.16, 26.18], [1.91, 6.11, 26.19], [-0.37, 2.17, 26.29], [-1.35, 3.98, 26.42], [4.18, 0.02, 26.49], [5.97, 5.66, 26.45], [1.58, 1.82, 26.62], [3.81, 2.14, 26.84], [6.38, 0.12, 26.86], [2.08, 1.11, 40.69], [-0.35, 2.32, 40.56], [1.44, 7.92, 40.32], [5.85, 3.58, 40.3], [3.63, 6.69, 40.14], [-0.68, 6.8, 39.94], [1.76, 3.34, 39.71], [-0.01, 0.04, 39.7], [3.97, 2.16, 39.59], [6.24, 1.15, 39.47], [-0.54, 4.41, 39.17], [1.53, 5.84, 39.1], [5.83, 5.76, 39.13], [3.74, 4.49, 38.81], [1.94, 1.07, 38.29], [-0.25, 2.17, 38.26], [4.3, 0.21, 37.92], [5.84, 3.31, 37.98], [3.61, 6.79, 37.81], [-0.67, 6.32, 37.57], [1.44, 4.0, 37.43], [-2.72, 7.86, 37.21], [3.63, 2.46, 37.16], [6.53, 1.2, 36.96], [5.62, 5.44, 36.71], [1.55, 6.31, 36.47], [-0.85, 3.79, 36.44], [2.57, 0.18, 36.14], [0.86, 1.95, 36.09], [3.37, 4.67, 35.91], [4.0, 7.16, 35.58], [5.42, 3.15, 35.64], [4.8, 0.63, 35.29], [-0.57, 5.94, 35.1], [1.16, 4.21, 35.02], [-2.29, 7.76, 34.78], [3.04, 2.33, 34.77], [7.09, 1.43, 34.59], [5.11, 5.24, 34.25], [2.27, 6.37, 34.1], [-1.23, 3.83, 33.94], [-0.0, 7.98, 33.79], [0.82, 2.24, 33.64], [5.08, 2.86, 33.3], [4.46, 7.34, 33.16], [2.8, 4.14, 33.13], [-1.67, 6.2, 32.91], [0.52, 5.16, 32.81], [5.1, 0.43, 32.65], [7.27, 1.84, 32.26], [3.0, 1.82, 32.28], [0.84, 0.44, 32.0], [4.78, 5.1, 31.79], [2.67, 6.25, 31.75], [7.04, 4.1, 31.48], [0.21, 7.37, 31.46], [0.78, 2.86, 31.29], [5.11, 2.2, 30.93], [4.18, 7.99, 30.85], [3.07, 3.73, 30.68], [-2.08, 6.44, 30.6], [1.1, 5.29, 30.39], [2.81, 1.39, 29.84], [7.26, 2.32, 29.59], [1.95, 7.72, 29.66], [5.41, 4.21, 29.54], [3.7, 5.92, 29.42], [0.53, 0.67, 29.31], [1.07, 3.24, 29.02], [-0.29, 7.11, 29.09], [-0.84, 4.74, 29.09], [5.01, 2.0, 28.53], [6.87, 0.16, 28.48], [3.28, 3.7, 28.22], [5.96, 6.42, 28.27], [1.39, 5.46, 28.0]], "relaxed_positions_A": [[4.63, 2.94, 7.44], [0.31, 6.83, 7.31], [0.88, 1.27, 7.32], [5.25, 0.99, 7.4], [7.33, 1.28, 7.62], [1.64, 5.37, 7.6], [4.83, 7.36, 7.68], [6.53, 3.29, 7.63], [3.57, 4.7, 7.48], [-1.62, 7.32, 7.76], [0.82, 4.05, 8.8], [4.08, 0.16, 8.82], [3.53, 2.27, 8.96], [6.37, 5.71, 9.11], [1.43, 2.04, 9.12], [4.32, 6.02, 9.06], [2.2, 6.37, 9.22], [-1.22, 3.91, 9.42], [-0.64, 1.82, 9.49], [2.02, 0.05, 9.48], [1.65, 4.88, 10.69], [4.86, 7.3, 10.74], [4.85, 0.72, 10.72], [3.78, 4.79, 10.81], [4.06, 2.74, 10.93], [-1.64, 6.75, 10.91], [6.09, 3.16, 10.99], [1.9, 2.85, 11.07], [-0.4, 5.02, 11.07], [6.89, 1.13, 11.16], [-0.67, 7.93, 12.3], [4.06, 6.17, 12.38], [1.9, 5.99, 12.38], [-0.41, 2.16, 12.55], [-1.42, 4.02, 12.62], [4.26, 0.0, 12.62], [6.09, 5.88, 12.7], [1.62, 1.87, 12.87], [3.78, 2.05, 12.87], [6.35, 0.1, 12.95], [-1.22, 6.89, 14.12], [6.09, 3.02, 14.2], [3.78, 5.22, 14.21], [-0.41, 4.89, 14.27], [1.62, 5.31, 14.36], [7.31, 1.29, 14.36], [1.9, 3.25, 14.45], [0.82, 7.31, 14.52], [0.82, 0.73, 14.53], [4.06, 3.16, 14.61], [3.66, 8.03, 15.78], [6.9, 4.16, 15.85], [-2.17, 6.26, 15.85], [3.51, 1.68, 16.03], [4.26, 6.03, 16.1], [1.42, 2.01, 16.1], [-0.67, 2.34, 16.18], [1.62, 7.89, 16.35], [2.17, 5.8, 16.35], [4.86, 4.02, 16.43], [7.31, 0.86, 17.59], [2.02, 3.29, 17.68], [-0.82, 4.74, 17.68], [0.94, 0.77, 17.75], [-1.62, 6.74, 17.84], [4.06, 2.73, 17.84], [0.41, 7.17, 17.93], [4.74, 6.84, 18.0], [5.27, 1.0, 18.01], [1.22, 5.17, 18.09], [5.01, 3.92, 19.26], [1.22, 2.15, 19.33], [7.58, 1.97, 19.33], [2.43, 6.17, 19.51], [4.26, 0.0, 19.58], [-1.42, 4.02, 19.58], [3.25, 1.86, 19.66], [4.46, 5.88, 19.83], [-1.9, 6.07, 19.83], [0.67, 4.12, 19.9], [4.46, 2.87, 21.07], [0.41, 7.04, 21.16], [0.94, 1.2, 21.16], [5.27, 0.87, 21.23], [7.31, 1.29, 21.32], [1.62, 5.31, 21.32], [4.74, 7.27, 21.41], [6.5, 3.29, 21.48], [3.66, 4.74, 21.49], [-1.62, 7.17, 21.57], [0.82, 4.02, 22.74], [4.05, 0.14, 22.82], [3.52, 2.23, 22.81], [6.36, 5.7, 23.0], [1.43, 2.0, 23.05], [4.26, 6.03, 23.04], [2.17, 6.36, 23.12], [-1.21, 3.88, 23.28], [7.85, 1.78, 23.28], [-0.83, 8.03, 23.36], [1.64, 4.88, 24.54], [4.83, 7.3, 24.64], [4.85, 0.74, 24.68], [3.76, 4.79, 24.67], [4.07, 2.74, 24.81], [-1.63, 6.74, 24.84], [6.11, 3.16, 24.88], [1.95, 2.83, 24.93], [-0.4, 5.0, 24.98], [6.93, 1.17, 25.03], [-0.66, 8.03, 26.08], [4.03, 6.16, 26.2], [1.9, 6.11, 26.19], [-0.36, 2.18, 26.25], [-1.34, 3.98, 26.44], [4.16, 0.02, 26.51], [5.97, 5.66, 26.44], [1.58, 1.82, 26.65], [3.81, 2.13, 26.83], [6.38, 0.13, 26.85], [2.08, 1.11, 40.71], [-0.35, 2.32, 40.58], [1.44, 7.92, 40.35], [5.85, 3.57, 40.32], [3.63, 6.69, 40.16], [-0.68, 6.79, 39.97], [1.76, 3.33, 39.74], [-0.01, 0.04, 39.73], [3.96, 2.16, 39.61], [6.23, 1.15, 39.5], [-0.54, 4.4, 39.19], [1.53, 5.83, 39.12], [5.83, 5.76, 39.15], [3.74, 4.49, 38.83], [1.94, 1.07, 38.32], [-0.25, 2.17, 38.29], [4.3, 0.21, 37.94], [5.84, 3.31, 38.01], [3.6, 6.79, 37.84], [-0.67, 6.32, 37.6], [1.44, 4.0, 37.45], [-2.72, 7.86, 37.24], [3.62, 2.46, 37.19], [6.53, 1.19, 36.98], [5.62, 5.44, 36.73], [1.55, 6.31, 36.49], [-0.85, 3.79, 36.47], [2.57, 0.18, 36.17], [0.86, 1.94, 36.12], [3.37, 4.67, 35.93], [4.0, 7.16, 35.61], [5.42, 3.14, 35.66], [4.8, 0.63, 35.31], [-0.57, 5.93, 35.13], [1.15, 4.2, 35.05], [-2.29, 7.76, 34.8], [3.04, 2.32, 34.8], [7.09, 1.43, 34.62], [5.11, 5.23, 34.28], [2.27, 6.37, 34.12], [-1.23, 3.83, 33.97], [-0.0, 7.97, 33.82], [0.82, 2.24, 33.66], [5.07, 2.85, 33.33], [4.48, 7.34, 33.15], [2.79, 4.13, 33.15], [-1.67, 6.22, 32.92], [0.51, 5.18, 32.82], [5.08, 0.43, 32.67], [7.28, 1.85, 32.3], [3.0, 1.82, 32.3], [0.84, 0.45, 31.99], [4.78, 5.11, 31.8], [2.65, 6.25, 31.77], [7.03, 4.09, 31.49], [0.21, 7.39, 31.46], [0.77, 2.89, 31.31], [5.13, 2.22, 30.97], [4.14, 8.03, 30.86], [3.06, 3.75, 30.7], [-2.07, 6.43, 30.61], [1.1, 5.29, 30.39], [2.79, 1.41, 29.88], [7.27, 2.33, 29.56], [1.92, 7.72, 29.64], [5.41, 4.19, 29.52], [3.69, 5.92, 29.42], [0.54, 0.66, 29.3], [1.07, 3.25, 29.02], [-0.32, 7.14, 29.08], [-0.85, 4.75, 29.09], [4.97, 1.99, 28.57], [6.85, 0.12, 28.49], [3.28, 3.71, 28.25], [5.94, 6.4, 28.29], [1.38, 5.44, 27.98]], "largest_force_eV_per_A": 0.015}, "run_times": ["structure search with the learned potential PET-MAD and D3 (196 atoms): 849 s on 16 vCPUs (Intel Xeon).", "r²SCAN+rVV10 potentials and edges of a bulk crystal in our DFT code (40 atoms): 10 s on 16 vCPUs (Intel Xeon).", "HSE06 band edges of a bulk crystal in our DFT code (40 atoms): 41 s on 60 vCPUs (AMD EPYC).", "r²SCAN+rVV10 relaxation of a slab in our DFT code, 7 runs (76 to 196 atoms): 80 to 1,167 s each on 16 vCPUs (Intel Xeon).", "r²SCAN+rVV10 single point of a slab in our DFT code, 3 runs (196 atoms): 339 to 507 s each on 60 vCPUs (AMD EPYC, Intel Xeon).", "r²SCAN+rVV10 single point of a slab in our DFT code, 4 runs (76 to 120 atoms): 88 to 235 s each on 16 vCPUs (Intel Xeon)."]}